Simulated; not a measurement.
{"material": "Fd-3m HfW₂(100) on I-4 ZnAl₂Te₄(100)", "family": "metals on semiconductors and insulators", "design": {"substrate": "ZnAl2Te4", "film": "HfW2", "fit": 1}, "method": "One abrupt interface between two stoichiometric slabs in vacuum, at 0 K, with the film strained to the substrate. Indices are on the axes of each space group's standard setting. Each crystal was relaxed beforehand in r²SCAN+rVV10 in VASP. The learned potential PET-MAD ranked its faces and endings, and with D3 chose the arrangement, and but for magnetic metals and some other magnets set the film's thinning and inner displacements and each slab's far face, which DFT holds as they are. r²SCAN+rVV10 in our DFT code (PAW, 480 eV, dipole correction) relaxed up to 6 Å on each side of the interface, and the same atoms of each slab alone, for up to three pairs of endings. The values are those of the pair with the highest work of separation less the cost of its two cuts, which is the potential's less what the bare slabs gain in DFT. Band edges are those of the unstrained bulk crystals in HSE06, plus any spin–orbit shift from r²SCAN in VASP, lined up by the atoms' potentials in each slab's middle, and followed to the interface along any field there.", "check_against_measurements": {"summary": "The barriers were compared with published measurements on 249 pairs, whatever face was measured and with a pair's two barriers related by its measured gap, and were 0.45 eV off for electrons and 0.53 for holes (root mean square), with the largest misses on wide gaps. Their differences between two substrates under one metal beat predicting none, though for electrons only narrowly without the gaps of over 5 eV, but those between two metals on one substrate didn't: they were 0.44 eV off against 0.38, though 70% of those measured at 0.2 eV or more had the right sign. The works were compared with those of 62 pairs, mostly from liquid drops on ceramics or glass and then raised by 28% (the median by which the solid metals' calculated surface energies exceed their liquids' measured surface tensions), and were 0.76 J/m² too high on average, most of all on nitrides, SiC and diamond, and their differences were worse than predicting none (1.04 against 0.54 J/m²). The dipole is unchecked. Where two metals' barriers were calculated to differ by 0.65 eV or more, the measured difference was typically a third of that, so a ranking of metals is the calculation's, and may not hold in real contacts. The 25 electron barriers that were calculated at 0.6 eV or less, with 1.5 eV or more for holes, were 0.5 eV too low on average. About a fifth of the library was added after this comparison: most of its magnets, ordered alloys and semimetals, every crystal of over 24 atoms, and those with Pr, Nd or a noble gas. Eleven electron barriers with those metals, seven of them Cr's, were then 0.77 eV off, or 0.43 without Cr on BN, which was 2.2 eV too low. Three more were stopped unfinished.", "properties": {"electron barrier": {"bar": "missed, with an error in a change of substrate of 0.63 eV, against a bar of 0.40 and 1.31 for predicting no change", "least_change_taken_as_resolved": "0.65 eV"}, "hole barrier": {"bar": "missed, with an error in a change of substrate of 0.80 eV, against a bar of 0.40 and 1.71 for predicting no change", "least_change_taken_as_resolved": "0.8 eV"}}, "failed": {"a barrier's change between two metals on one substrate": "an error of 0.44 eV, against a bar of 0.40 and 0.38 for predicting no change", "work of separation": "an error in a change of 1.04 J/m², against a bar of 0.45 and 0.54 for predicting no change"}}, "known_limit": "Against measurements of liquid metals on crystals with a gap, this method's works of separation did worse than predicting no change. They are those of ideal, clean faces, and can be many times the measured ones, above all on diamond, SiC and nitrides. Our DFT code often warns that a k-mesh, which is shifted off Γ, lacks the crystal's symmetry. For 107 bulk crystals with that warning, the HSE06 gaps were within 0.1 eV of VASP's. Its effect on the slabs is untested.", "warnings": ["Nothing tests how far the two crystals would react in time, or whether this interface could be grown. Other faces, endings or oxygen contents can give very different values."], "caution": "Some of these results are doubtful; see the notes after them.", "substrate": {"formula": "ZnAl2Te4", "space_group": "I-4", "lattice_lengths_A": [6.006, 6.006, 11.836], "face": "(100)", "cells_in_the_ending": 1, "outer_planes_before_relaxing": "Te₂, ZnAl₂ at 1.6 Å (the cut goes through a plane of Te₄, and leaves it partly filled, with Te₂)", "on_the_relaxed_bare_face": "each element's outermost atom lies at a depth of 0.0 Å for Te, 1.5 Å for Al and 2.0 Å for Zn", "hse06_gap_eV": 2.2, "r2scan_rvv10_gap_without_spin_orbit_coupling_eV": 2.06, "spin_orbit_coupling_included": true, "bare_ionisation_energy_eV": 6.1, "bare_electron_affinity_eV": 3.9}, "film": {"formula": "HfW2", "space_group": "Fd-3m", "lattice_lengths_A": [7.558, 7.558, 7.558], "face": "(100)", "cells_in_the_ending": 1, "outer_planes_before_relaxing": "Hf, W₂ at 0.9 Å, Hf at 1.9 Å, W₂ at 2.8 Å", "on_the_relaxed_bare_face": "each element's outermost atom lies at a depth of 0.0 Å for Hf and 0.7 Å for W", "note": "The lattice lengths are the unstrained crystal's, and the bare levels the strained film's.", "bare_work_function_eV": 3.91}, "fit": "5 cells of HfW₂(100) on 2 of ZnAl₂Te₄(100), with [031] along [001], in 142.2 Å² and 189 atoms; the film is strained by +0.5% and −1.0% in the plane and +0.3% along its normal", "values": {"electron_barrier_eV": 1.43, "hole_barrier_eV": 0.76, "work_of_separation_J_per_m2": 2.41, "shortest_distance_across_A": 2.53, "interface_dipole_eV": -1.43}, "standard_errors": {}, "definitions": {"electron_barrier_eV": "The substrate's conduction edge less the Fermi level.", "hole_barrier_eV": "The Fermi level less the substrate's valence edge.", "work_of_separation_J_per_m2": "The energy to part the interface into two relaxed slabs, with the film still strained.", "shortest_distance_across_A": "The shortest distance between an atom of the substrate and one of the film.", "interface_dipole_eV": "How far joining raises the film's levels against the substrate's, from where a common vacuum level puts them."}, "search": ["the learned potential PET-MAD, with D3's dispersion, relaxed 32 placings of 2 pairs of endings, and has a work of separation of 2.27 J/m² for this one", "ZnAl₂Te₄ ends, before relaxing and in one cell of its face, in Te₂, ZnAl₂ at 1.6 Å (the cut goes through a plane of Te₄, and leaves it partly filled, with Te₂)", "HfW₂ ends, before relaxing and in one cell of its face, in Hf, W₂ at 0.9 Å, Hf at 1.9 Å, W₂ at 2.8 Å"], "other_endings": ["in the same DFT with HfW₂ ending in W₂, Hf at 0.9 Å, W₂ at 1.9 Å, Hf at 2.8 Å, which ranks 0.09 J/m² behind: electron barrier 1.19 eV, hole barrier 1.01 eV, dipole −0.95 eV and work of separation 2.33 J/m², with a bare work function of 4.15 eV for HfW₂ and W–Al nearest across (its joined cell's furthest atom, of Zn, moved 5.10 Å; less sure, for a rearranged joined cell and the start of a reaction or of mixing)"], "bonding": "shortest distance across 2.53 Å (W–Al, the film's atom first); contacts within 1.17 times their covalent radii and 0.7 Å of both atoms' shortest: W–Al 4.9 per nm² at 2.53–2.83 Å, W–Zn 2.8 per nm² at 2.62–2.80 Å, W–Te 5.6 per nm² at 2.70–2.88 Å, Hf–Te 9.8 per nm² at 2.86–3.17 Å, Hf–Zn 2.8 per nm² at 2.95–3.28 Å, Hf–Al 3.5 per nm² at 2.99–3.43 Å", "structure": {"cell_A": [[0.0, 11.836, 0.0], [-12.012, 0.0, 0.0], [0.0, 0.0, 44.8]], "symbols": "Te Te Zn Al Al Te Te Te Te Zn Al Al Te Te Te Te Zn Al Al Te Te Te Te Zn Al Al Te Te Te Te Zn Al Al Te Te Te Te Zn Al Al Te Te Te Te Zn Al Al Te Te Te Te Zn Al Al Te Te Te Te Zn Al Al Te Te Te Te Zn Al Al Te Te Te Te Zn Al Al Te Te Te Te Zn Al Al Te Te W W Hf W W Hf W W Hf W W Hf W W Hf W W Hf W W Hf W W Hf W W Hf W W Hf W W Hf W W Hf W W Hf W W Hf W W Hf W W Hf W W Hf W W Hf W W Hf W W Hf W W Hf W W Hf W W Hf W W Hf W W Hf W W Hf W W Hf W W Hf W W Hf W W Hf W W Hf W W Hf W W Hf W W Hf W W Hf", "substrate_atoms": 84, "positions_from_the_learned_potential_A": [[-1.45, 7.34, 7.04], [-4.56, 10.41, 7.12], [-2.6, 6.43, 9.07], [-3.41, 11.36, 9.14], [-6.04, 8.82, 8.55], [-4.58, 1.6, 10.15], [-1.42, 4.35, 10.18], [-1.49, 10.21, 10.37], [-4.52, 7.56, 10.38], [-6.01, 0.03, 11.79], [-6.0, 5.9, 11.77], [-2.99, 2.97, 11.78], [-1.57, 7.49, 13.19], [-4.42, 10.27, 13.21], [-4.59, 4.35, 13.34], [-1.43, 1.57, 13.36], [-3.0, 5.92, 14.78], [-3.0, 0.0, 14.78], [-6.01, 8.88, 14.78], [-4.57, 1.57, 16.19], [-1.41, 4.35, 16.21], [-1.59, 10.27, 16.35], [-4.44, 7.49, 16.37], [-6.01, 0.0, 17.78], [-6.01, 5.92, 17.78], [-3.0, 2.96, 17.78], [-1.57, 7.49, 19.19], [-4.42, 10.27, 19.21], [-4.59, 4.35, 19.35], [-1.43, 1.57, 19.37], [-2.88, 5.8, 20.76], [-3.05, 0.05, 20.82], [-6.09, 8.96, 20.68], [-4.41, 1.41, 22.66], [-1.37, 4.2, 22.25], [-1.36, 10.4, 22.19], [-4.32, 7.72, 22.11], [-3.25, 9.71, 24.01], [-5.34, 7.84, 24.54], [-2.76, 2.97, 24.33], [-3.99, 5.47, 24.69], [-1.35, 0.7, 24.71], [-7.46, 7.34, 7.04], [-10.57, 10.41, 7.12], [-8.61, 6.43, 9.07], [-9.42, 11.36, 9.14], [-0.04, 8.82, 8.55], [-10.58, 1.6, 10.15], [-7.42, 4.35, 10.18], [-7.5, 10.21, 10.37], [-10.53, 7.56, 10.38], [-0.0, 0.03, 11.79], [-12.01, 5.9, 11.77], [-9.0, 2.97, 11.78], [-7.58, 7.49, 13.19], [-10.42, 10.27, 13.21], [-10.6, 4.35, 13.34], [-7.44, 1.57, 13.36], [-9.01, 5.92, 14.78], [-9.01, 0.0, 14.78], [0.0, 8.88, 14.78], [-10.58, 1.57, 16.19], [-7.42, 4.35, 16.21], [-7.6, 10.27, 16.35], [-10.44, 7.49, 16.37], [0.0, 0.0, 17.78], [0.0, 5.92, 17.78], [-9.01, 2.96, 17.78], [-7.58, 7.49, 19.19], [-10.42, 10.27, 19.21], [-10.6, 4.35, 19.35], [-7.44, 1.57, 19.37], [-8.89, 5.86, 21.0], [-8.98, 11.81, 20.77], [-11.97, 8.81, 20.7], [-10.2, 1.81, 22.18], [-7.13, 4.51, 22.63], [-7.78, 10.05, 22.27], [-10.6, 7.49, 22.44], [-10.48, 0.32, 24.19], [-0.41, 6.02, 23.89], [-8.49, 2.77, 24.31], [-9.86, 5.12, 24.72], [-7.17, 0.2, 24.81], [-0.92, 2.28, 37.76], [-10.34, 3.54, 37.76], [-3.23, 4.09, 36.91], [-0.23, 4.1, 36.03], [-11.04, 1.72, 36.03], [-2.03, 1.73, 35.08], [-11.64, 5.87, 34.12], [-2.04, 4.68, 34.12], [-11.64, 2.91, 33.19], [-1.43, 0.54, 32.22], [-2.64, 2.91, 32.22], [-0.83, 5.27, 31.27], [-0.83, 2.3, 30.32], [-10.44, 3.51, 30.31], [-3.24, 4.08, 29.36], [-0.23, 4.08, 28.43], [-11.03, 1.72, 28.42], [-2.02, 1.74, 27.5], [-11.74, 5.95, 26.5], [-2.01, 4.64, 26.5], [-11.61, 2.9, 25.74], [-8.13, 4.65, 37.76], [-5.54, 5.91, 37.76], [-10.44, 6.46, 36.91], [-7.44, 6.46, 36.03], [-6.23, 4.09, 36.03], [-9.24, 4.09, 35.08], [-6.84, 8.23, 34.12], [-9.24, 7.05, 34.12], [-6.84, 5.28, 33.19], [-8.64, 2.91, 32.22], [-9.84, 5.27, 32.22], [-8.04, 7.64, 31.27], [-8.04, 4.69, 30.31], [-5.64, 5.86, 30.31], [-10.45, 6.46, 29.37], [-7.45, 6.47, 28.41], [-6.24, 4.1, 28.42], [-9.23, 4.07, 27.49], [-6.84, 8.23, 26.54], [-9.28, 7.09, 26.57], [-6.86, 5.24, 25.57], [-10.53, 9.38, 37.76], [-7.94, 10.64, 37.76], [-0.83, 11.2, 36.91], [-9.84, 11.2, 36.03], [-8.64, 8.82, 36.03], [-11.64, 8.83, 35.08], [-9.24, 1.13, 34.12], [-11.64, 11.78, 34.12], [-9.24, 10.01, 33.19], [-11.04, 7.64, 32.22], [-0.23, 10.01, 32.22], [-10.44, 0.54, 31.27], [-10.45, 9.42, 30.34], [-8.04, 10.61, 30.34], [-0.83, 11.18, 29.37], [-9.82, 11.2, 28.45], [-8.65, 8.84, 28.46], [-11.65, 8.82, 27.52], [-9.22, 1.17, 26.5], [-11.57, 11.64, 26.54], [-9.2, 9.92, 25.76], [-5.73, 11.75, 37.76], [-3.14, 1.18, 37.76], [-8.04, 1.73, 36.91], [-5.04, 1.73, 36.03], [-3.83, 11.19, 36.03], [-6.84, 11.19, 35.08], [-4.43, 3.5, 34.12], [-6.84, 2.32, 34.12], [-4.44, 0.54, 33.19], [-6.24, 10.01, 32.22], [-7.44, 0.54, 32.22], [-5.64, 2.91, 31.27], [-5.63, 11.79, 30.33], [-3.22, 1.13, 30.31], [-8.03, 1.74, 29.37], [-5.03, 1.72, 28.43], [-3.83, 11.19, 28.41], [-6.82, 11.19, 27.57], [-4.4, 3.44, 26.5], [-6.86, 2.38, 26.52], [-4.41, 0.6, 25.62], [-3.33, 7.02, 37.76], [-0.73, 8.28, 37.76], [-5.64, 8.83, 36.91], [-2.63, 8.83, 36.03], [-1.43, 6.45, 36.03], [-4.43, 6.46, 35.08], [-2.03, 10.6, 34.12], [-4.44, 9.42, 34.12], [-2.04, 7.64, 33.19], [-3.84, 5.27, 32.22], [-5.04, 7.64, 32.22], [-3.24, 10.01, 31.27], [-3.25, 7.05, 30.32], [-0.83, 8.24, 30.34], [-5.64, 8.83, 29.4], [-2.66, 8.83, 28.44], [-1.46, 6.45, 28.46], [-4.49, 6.49, 27.5], [-2.03, 10.55, 26.5], [-4.47, 9.44, 26.44], [-2.09, 7.65, 25.84]], "relaxed_positions_A": [[-1.45, 7.34, 7.04], [-4.56, 10.41, 7.12], [-2.6, 6.43, 9.07], [-3.41, 11.36, 9.14], [-6.04, 8.82, 8.55], [-4.58, 1.6, 10.15], [-1.42, 4.35, 10.18], [-1.49, 10.21, 10.37], [-4.52, 7.56, 10.38], [-6.01, 0.03, 11.79], [-6.0, 5.9, 11.77], [-2.99, 2.97, 11.78], [-1.57, 7.49, 13.19], [-4.42, 10.27, 13.21], [-4.59, 4.35, 13.34], [-1.43, 1.57, 13.36], [-3.0, 5.92, 14.78], [-3.0, 0.0, 14.78], [-6.01, 8.88, 14.78], [-4.57, 1.57, 16.19], [-1.41, 4.35, 16.21], [-1.59, 10.27, 16.35], [-4.44, 7.49, 16.37], [-6.01, 0.0, 17.78], [-6.01, 5.92, 17.78], [-3.0, 2.96, 17.78], [-1.57, 7.49, 19.19], [-4.42, 10.27, 19.21], [-4.59, 4.35, 19.35], [-1.43, 1.57, 19.37], [-2.87, 5.79, 20.75], [-3.03, 0.02, 20.84], [-6.1, 8.99, 20.7], [-4.4, 1.39, 22.65], [-1.42, 4.18, 22.29], [-1.33, 10.41, 22.22], [-4.33, 7.76, 22.13], [-3.27, 9.78, 24.08], [-5.36, 7.83, 24.56], [-2.76, 2.96, 24.38], [-3.96, 5.53, 24.73], [-1.35, 0.73, 24.72], [-7.46, 7.34, 7.04], [-10.57, 10.41, 7.12], [-8.61, 6.43, 9.07], [-9.42, 11.36, 9.14], [-0.04, 8.82, 8.55], [-10.58, 1.6, 10.15], [-7.42, 4.35, 10.18], [-7.5, 10.21, 10.37], [-10.53, 7.56, 10.38], [-0.0, 0.03, 11.79], [-12.01, 5.9, 11.77], [-9.0, 2.97, 11.78], [-7.58, 7.49, 13.19], [-10.42, 10.27, 13.21], [-10.6, 4.35, 13.34], [-7.44, 1.57, 13.36], [-9.01, 5.92, 14.78], [-9.01, 0.0, 14.78], [0.0, 8.88, 14.78], [-10.58, 1.57, 16.19], [-7.42, 4.35, 16.21], [-7.6, 10.27, 16.35], [-10.44, 7.49, 16.37], [0.0, 0.0, 17.78], [0.0, 5.92, 17.78], [-9.01, 2.96, 17.78], [-7.58, 7.49, 19.19], [-10.42, 10.27, 19.21], [-10.6, 4.35, 19.35], [-7.44, 1.57, 19.37], [-8.88, 5.86, 20.97], [-9.0, 11.82, 20.77], [-11.96, 8.8, 20.72], [-10.2, 1.81, 22.23], [-7.13, 4.52, 22.63], [-7.87, 10.01, 22.27], [-10.58, 7.44, 22.43], [-10.45, 0.36, 24.29], [-0.43, 6.0, 23.9], [-8.5, 2.76, 24.31], [-9.81, 5.12, 24.74], [-7.11, 0.07, 24.87], [-0.92, 2.29, 37.75], [-10.34, 3.55, 37.75], [-3.23, 4.1, 36.9], [-0.23, 4.1, 36.02], [-11.04, 1.73, 36.02], [-2.03, 1.73, 35.07], [-11.64, 5.87, 34.12], [-2.03, 4.69, 34.12], [-11.64, 2.91, 33.18], [-1.43, 0.55, 32.21], [-2.63, 2.91, 32.21], [-0.83, 5.28, 31.26], [-0.82, 2.31, 30.31], [-10.44, 3.5, 30.31], [-3.24, 4.09, 29.36], [-0.23, 4.1, 28.42], [-11.03, 1.72, 28.4], [-2.03, 1.74, 27.52], [-11.69, 5.96, 26.5], [-2.01, 4.63, 26.53], [-11.61, 2.93, 25.74], [-8.13, 4.65, 37.75], [-5.54, 5.91, 37.75], [-10.44, 6.47, 36.9], [-7.44, 6.47, 36.02], [-6.23, 4.09, 36.02], [-9.24, 4.1, 35.07], [-6.84, 8.24, 34.12], [-9.24, 7.06, 34.12], [-6.84, 5.28, 33.18], [-8.64, 2.91, 32.21], [-9.84, 5.28, 32.21], [-8.04, 7.65, 31.26], [-8.04, 4.69, 30.31], [-5.64, 5.87, 30.31], [-10.44, 6.46, 29.37], [-7.44, 6.46, 28.4], [-6.24, 4.11, 28.4], [-9.22, 4.09, 27.52], [-6.86, 8.26, 26.56], [-9.28, 7.12, 26.53], [-6.83, 5.26, 25.57], [-10.53, 9.39, 37.75], [-7.94, 10.65, 37.75], [-0.83, 11.2, 36.9], [-9.84, 11.2, 36.02], [-8.64, 8.83, 36.02], [-11.64, 8.83, 35.07], [-9.24, 1.14, 34.12], [-11.64, 11.79, 34.12], [-9.24, 10.01, 33.18], [-11.04, 7.65, 32.21], [-0.23, 10.01, 32.21], [-10.44, 0.55, 31.26], [-10.44, 9.42, 30.33], [-8.04, 10.61, 30.34], [-0.84, 11.19, 29.36], [-9.82, 11.2, 28.44], [-8.65, 8.82, 28.46], [-11.66, 8.82, 27.56], [-9.19, 1.19, 26.52], [-11.62, 11.64, 26.57], [-9.27, 9.94, 25.77], [-5.73, 11.76, 37.75], [-3.13, 1.18, 37.75], [-8.04, 1.73, 36.9], [-5.04, 1.73, 36.02], [-3.83, 11.19, 36.02], [-6.84, 11.2, 35.07], [-4.43, 3.5, 34.12], [-6.84, 2.32, 34.12], [-4.44, 0.55, 33.18], [-6.24, 10.01, 32.21], [-7.44, 0.55, 32.21], [-5.64, 2.91, 31.26], [-5.63, 11.79, 30.33], [-3.23, 1.14, 30.31], [-8.03, 1.74, 29.36], [-5.02, 1.73, 28.42], [-3.83, 11.2, 28.39], [-6.83, 11.19, 27.63], [-4.42, 3.47, 26.48], [-6.83, 2.37, 26.48], [-4.39, 0.62, 25.6], [-3.33, 7.02, 37.75], [-0.73, 8.28, 37.75], [-5.64, 8.83, 36.9], [-2.63, 8.84, 36.02], [-1.43, 6.46, 36.02], [-4.43, 6.46, 35.07], [-2.03, 10.61, 34.12], [-4.44, 9.42, 34.12], [-2.03, 7.65, 33.18], [-3.84, 5.28, 32.21], [-5.04, 7.65, 32.21], [-3.23, 10.01, 31.26], [-3.25, 7.06, 30.32], [-0.84, 8.24, 30.33], [-5.64, 8.83, 29.39], [-2.67, 8.84, 28.43], [-1.46, 6.45, 28.45], [-4.47, 6.51, 27.54], [-2.05, 10.56, 26.48], [-4.5, 9.47, 26.45], [-2.04, 7.63, 25.82]], "largest_force_eV_per_A": 0.055}, "notes_on_the_results": {"warnings": ["ZnAl₂Te₄'s bare levels, and so the dipole, are those of its partly filled plane, and may be far from a real surface's. So may the line-up, where the crystals hardly bond.", "The joined cell has rearranged, moving an atom of Zn in ZnAl₂Te₄ by 3.4 Å, and another search could end elsewhere."]}, "run_times": ["structure search with the learned potential PET-MAD and D3 (189 atoms): 422 s on 16 vCPUs (Intel Xeon).", "r²SCAN+rVV10 potentials and edges of a bulk crystal in our DFT code (7 atoms): 11 s on 16 vCPUs (Intel Xeon).", "HSE06 band edges of a bulk crystal in our DFT code (7 atoms): 9 s on 16 vCPUs (AMD EPYC).", "r²SCAN+rVV10 relaxation of a slab in our DFT code, 5 runs (84 to 189 atoms): 98 to 2,548 s each on 16 vCPUs (Intel Xeon).", "r²SCAN+rVV10 single point of a slab in our DFT code, 2 runs (189 atoms): 644 to 936 s each on 60 vCPUs (AMD EPYC, Intel Xeon).", "r²SCAN+rVV10 single point of a slab in our DFT code, 3 runs (84 to 105 atoms): 167 to 521 s each on 16 vCPUs (Intel Xeon)."]}